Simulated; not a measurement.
{"series": "Mn at the Σ3 (112)[1-10] symmetric tilt boundary of fcc metals", "what_changes": "the host", "about": "These values are gathered from the members' own records, and the series may have further members that aren't given here. A pair of members is compared in the methods that have both. The methods disagree on it if two put it in opposite orders, each by more than any stated margin, and it's otherwise too close to tell if one is within that margin. Signs are counted likewise. A percentage is null where the mean size is within the margin. Agreement between methods doesn't show that they're right.", "quantities": [{"quantity": "segregation energy, in eV: the guest's lowest form at the boundary less its lowest in the bulk, so negative where it's bound", "methods_and_checks": ["r²SCAN relaxations, from a learned potential's search, with the other methods as single points on those structures, scaled to their own lattices. They're at 0 K, with one guest in a small periodic cell. In our tests on 14 cases in metals, twice the area moved the lowest segregation energy by 0.04 eV on average (6% of the mean size, and at most 0.20 eV), and the change in the work of separation by 0.05 eV on average (5% of the mean size, and at most 0.39 eV). Harder searches on other potentials found a form over 0.05 eV lower, in the bulk or at the boundary, in none of 40 random cases, and on the faces in 1 of 40. This sort missed its lab check, of segregation energies in metals. Differences between guests' enthalpies in one metal were off by 0.43 eV, or 139% of their measured size. The median of three of our higher-energy boundaries stood for a polycrystal. Ours is the lowest site's energy at 0 K, while a measurement is made hot, and averages over many sites."], "members": [{"member": "Cu", "r²SCAN": -0.15, "PBEsol": -0.09, "RPBE": -0.09}, {"member": "Rh", "r²SCAN": -0.04, "PBEsol": -0.02, "RPBE": -0.03}, {"member": "Ir", "r²SCAN": -0.06, "PBEsol": -0.02, "RPBE": -0.04}], "agreement": {"margin": 0.05, "PBEsol against r²SCAN": {"on_each_member's_sign": {"agree": 1, "disagree": 0, "too_close_to_tell": 2}, "on_each_pair's_order": {"agree": 2, "disagree": 0, "too_close_to_tell": 1}, "mean_difference": 0.04, "mean_absolute_difference_as_percent_of_the_mean_size": 48.0, "mean_absolute_difference_in_changes_between_members_as_percent_of_their_mean_size": 36.4}, "RPBE against r²SCAN": {"on_each_member's_sign": {"agree": 1, "disagree": 0, "too_close_to_tell": 2}, "on_each_pair's_order": {"agree": 1, "disagree": 0, "too_close_to_tell": 2}, "mean_difference": 0.03, "mean_absolute_difference_as_percent_of_the_mean_size": 36.0, "mean_absolute_difference_in_changes_between_members_as_percent_of_their_mean_size": 45.5}}}, {"quantity": "change in the ideal work of separation, in eV for each guest, when the boundary is parted into two free faces, with the guest in its lowest form on or just under either face", "methods_and_checks": ["r²SCAN relaxations, from a learned potential's search, with the other methods as single points on those structures, scaled to their own lattices. They're at 0 K, with one guest in a small periodic cell. In our tests on 14 cases in metals, twice the area moved the lowest segregation energy by 0.04 eV on average (6% of the mean size, and at most 0.20 eV), and the change in the work of separation by 0.05 eV on average (5% of the mean size, and at most 0.39 eV). Harder searches on other potentials found a form over 0.05 eV lower, in the bulk or at the boundary, in none of 40 random cases, and on the faces in 1 of 40. This sort passed its lab check, of the sign of a guest's effect on cohesion in metals. Most of those measurements are loose, and the size of the change is unchecked."], "members": [{"member": "Cu", "r²SCAN": 0.02, "PBEsol": 0.15, "RPBE": 0.15}, {"member": "Rh", "r²SCAN": -0.35, "PBEsol": -0.09, "RPBE": -0.11}, {"member": "Ir", "r²SCAN": -0.52, "PBEsol": -0.11, "RPBE": -0.21}], "agreement": {"margin": 0.05, "PBEsol against r²SCAN": {"on_each_member's_sign": {"agree": 2, "disagree": 0, "too_close_to_tell": 1}, "on_each_pair's_order": {"agree": 2, "disagree": 0, "too_close_to_tell": 1}, "mean_difference": 0.267, "mean_absolute_difference_as_percent_of_the_mean_size": 89.9, "mean_absolute_difference_in_changes_between_members_as_percent_of_their_mean_size": 51.9}, "RPBE against r²SCAN": {"on_each_member's_sign": {"agree": 2, "disagree": 0, "too_close_to_tell": 1}, "on_each_pair's_order": {"agree": 3, "disagree": 0}, "mean_difference": 0.227, "mean_absolute_difference_as_percent_of_the_mean_size": 76.4, "mean_absolute_difference_in_changes_between_members_as_percent_of_their_mean_size": 33.3}}}]}